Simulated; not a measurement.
{"material": "4H SiC(11-20) on R-3m Ba₃P₂O₈(0001)", "family": "junctions of semiconductors and insulators", "design": {"substrate": "Ba3P2O8", "film": "SiC 4H", "fit": 1}, "method": "One abrupt interface between two stoichiometric slabs in vacuum, at 0 K, with the film strained to the substrate. Indices are on the axes of each space group's standard setting. Each crystal was relaxed beforehand in r²SCAN+rVV10 in VASP. The learned potential PET-MAD ranked its faces and endings, and with D3 chose the arrangement, and but for magnetic metals and some other magnets set the film's thinning and inner displacements and each slab's far face, which DFT holds as they are. r²SCAN+rVV10 in our DFT code (PAW, 480 eV, dipole correction) relaxed up to 6 Å on each side of the interface, and the same atoms of each slab alone, for up to three pairs of endings. The values are those of the pair with the highest work of separation less the cost of its two cuts, which is the potential's less what the bare slabs gain in DFT. Band edges are those of the unstrained bulk crystals in HSE06, plus any spin–orbit shift from r²SCAN in VASP, lined up by the atoms' potentials in each slab's middle, and followed to the interface along any field there.", "check_against_measurements": {"summary": "The valence offsets were compared with published measurements on 103 pairs, whatever face was measured, and the conduction offsets on 40, many of them derived from measured gaps. They were 0.91 and 0.93 eV off (root mean square). Half of the valence offsets were within 0.38 eV, but 19 missed by over 1 eV, and the worst by 3.9 eV. Sorted afterwards, those with a face that is said to be made neutral by a partly filled plane, or with a warning of a field, did no better than predicting no change, and those with a gap of over 6 eV were about 1.2 eV off. The work and the dipole are unchecked. About a fifth of the library was added after this comparison: most of its magnets, ordered alloys and semimetals, every crystal of over 24 atoms, and those with Pr, Nd or a noble gas.", "properties": {"valence offset": {"bar": "missed, with a mean error in a change of 0.92 eV, against a bar of 0.35 and 1.76 for predicting no change", "least_change_taken_as_resolved": "0.95 eV"}, "conduction offset": {"bar": "missed, with a mean error in a change of 0.70 eV, against a bar of 0.35 and 1.42 for predicting no change", "least_change_taken_as_resolved": "0.95 eV"}}}, "known_limit": "Our DFT code often warns that a k-mesh, which is shifted off Γ, lacks the crystal's symmetry. For 107 bulk crystals with that warning, the HSE06 gaps were within 0.1 eV of VASP's. Its effect on the slabs is untested.", "warnings": ["Nothing tests how far the two crystals would react in time, or whether this interface could be grown. Other faces, endings or oxygen contents can give very different values."], "caution": "Some of these results are doubtful; see the notes after them.", "substrate": {"formula": "Ba3P2O8", "space_group": "R-3m", "lattice_lengths_A": [5.575, 5.575, 20.902], "face": "(0001)", "cells_in_the_ending": 1, "outer_planes_before_relaxing": "Ba, O₃ at 0.5 Å, P at 1.1 Å, BaO₂ at 2.6 Å", "on_the_relaxed_bare_face": "each element's outermost atom lies at a depth of 0.0 Å for Ba, 0.4 Å for O and 0.9 Å for P", "hse06_gap_eV": 7.06, "r2scan_rvv10_gap_without_spin_orbit_coupling_eV": 5.98, "spin_orbit_coupling_included": true, "bare_ionisation_energy_eV": 5.32, "bare_electron_affinity_eV": -1.74}, "film": {"formula": "SiC", "space_group": "P6_3mc (4H)", "lattice_lengths_A": [3.074, 3.074, 10.063], "face": "(11-20)", "cells_in_the_ending": 1, "outer_planes_before_relaxing": "Si₄C₄, Si₄C₄ at 1.5 Å", "on_the_relaxed_bare_face": "each element's outermost atom lies at a depth of 0.0 Å for C and 0.2 Å for Si", "note": "The lattice lengths are the unstrained crystal's, and the bare levels the strained film's.", "hse06_gap_eV": 3.14, "r2scan_rvv10_gap_without_spin_orbit_coupling_eV": 2.57, "spin_orbit_coupling_included": false, "bare_ionisation_energy_eV": 6.58, "bare_electron_affinity_eV": 3.44}, "fit": "1 cell of SiC(11-20) on 2 of Ba₃P₂O₈(0001), with [1-100] along [1-210], in 53.8 Å² and 174 atoms; the film is strained by +4.7% and −4.0% in the plane and −0.3% along its normal", "values": {"valence_offset_eV": 3.38, "conduction_offset_eV": -0.54, "work_of_separation_J_per_m2": 1.1, "shortest_distance_across_A": 1.77, "interface_dipole_eV": 4.64, "alignment": "straddling (type I), with the lower conduction edge in SiC and the higher valence edge in SiC"}, "standard_errors": {}, "definitions": {"valence_offset_eV": "The film's valence edge less the substrate's.", "conduction_offset_eV": "The film's conduction edge less the substrate's.", "work_of_separation_J_per_m2": "The energy to part the interface into two relaxed slabs, with the film still strained.", "shortest_distance_across_A": "The shortest distance between an atom of the substrate and one of the film.", "interface_dipole_eV": "How far joining raises the film's levels against the substrate's, from where a common vacuum level puts them."}, "search": ["the learned potential PET-MAD, with D3's dispersion, relaxed 32 placings, and has a work of separation of 1.25 J/m² for this one", "Ba₃P₂O₈ ends, before relaxing and in one cell of its face, in Ba, O₃ at 0.5 Å, P at 1.1 Å, BaO₂ at 2.6 Å", "SiC ends, before relaxing and in one cell of its face, in Si₄C₄, Si₄C₄ at 1.5 Å"], "other_endings": [], "bonding": "shortest distance across 1.77 Å (Si–O, the film's atom first); contacts within 1.17 times their covalent radii and 0.7 Å of both atoms' shortest: Si–O 3.7 per nm² at 1.77–1.79 Å, C–Ba 3.7 per nm² at 2.82–2.85 Å, Si–Ba 1.9 per nm² at 3.46 Å", "structure": {"cell_A": [[5.575, 0.0, 0.0], [0.0, 9.656, 0.0], [0.0, 0.0, 51.84]], "symbols": "Ba O O O P O Ba O P O O O Ba Ba O O O P O Ba O P O O O Ba Ba O O O P O Ba O P O O O Ba Ba O O O P O Ba O P O O O Ba Ba O O O P O Ba O P O O O Ba Ba O O O P O Ba O P O O O Ba Si Si Si Si C C C C Si Si Si Si C C C C Si Si Si Si C C C C Si Si Si Si C C C C Si Si Si Si C C C C Si Si Si Si C C C C Si Si Si Si C C C C Si Si Si Si C C C C Si Si Si Si C C C C Si Si Si Si C C C C Si Si Si Si C C C C Si Si Si Si C C C C", "substrate_atoms": 78, "positions_from_the_learned_potential_A": [[2.79, 4.83, 6.65], [4.04, 2.33, 7.08], [1.53, 2.34, 7.08], [2.78, 0.16, 7.08], [2.79, 1.61, 7.62], [2.78, 1.6, 9.16], [0.0, 3.22, 9.12], [2.79, 4.83, 9.17], [2.79, 4.83, 10.71], [1.53, 4.1, 11.24], [4.05, 4.1, 11.24], [0.0, 1.45, 11.24], [2.79, 1.61, 11.78], [5.58, 3.22, 13.5], [1.26, 0.73, 14.04], [4.32, 0.73, 14.04], [2.79, 3.37, 14.04], [2.79, 4.83, 14.57], [0.0, 0.0, 16.11], [2.79, 1.61, 16.12], [5.58, 3.22, 16.14], [-0.0, 3.22, 17.67], [4.32, 2.49, 18.2], [1.26, 2.49, 18.2], [0.0, 4.67, 18.2], [0.0, 0.0, 18.74], [2.79, 1.61, 20.47], [1.28, 3.91, 20.95], [4.33, 3.87, 21.19], [0.02, 1.7, 21.05], [0.07, 3.16, 21.58], [0.3, 3.1, 23.1], [5.56, 9.63, 23.32], [3.6, 1.95, 24.8], [2.74, 1.4, 25.93], [1.54, 0.67, 25.41], [3.63, 0.47, 26.86], [2.24, 2.59, 26.86], [5.54, 3.39, 25.83], [0.0, 9.65, 6.65], [1.26, 7.16, 7.08], [4.32, 7.17, 7.08], [5.57, 4.99, 7.08], [5.57, 6.44, 7.62], [5.57, 6.43, 9.16], [2.79, 8.05, 9.12], [0.0, 9.65, 9.17], [0.0, 0.0, 10.71], [4.32, 8.93, 11.24], [1.26, 8.93, 11.24], [2.79, 6.28, 11.24], [0.0, 6.44, 11.78], [2.79, 8.05, 13.5], [4.05, 5.56, 14.04], [1.53, 5.56, 14.04], [5.58, 8.2, 14.04], [-0.0, 9.66, 14.57], [2.79, 4.83, 16.11], [5.58, 6.44, 16.12], [2.79, 8.05, 16.14], [2.79, 8.05, 17.67], [1.53, 7.32, 18.2], [4.05, 7.32, 18.2], [2.79, 9.5, 18.2], [2.79, 4.83, 18.74], [5.58, 6.44, 20.47], [4.03, 8.84, 21.13], [1.51, 8.84, 21.13], [2.77, 6.65, 21.12], [2.77, 8.11, 21.66], [2.77, 8.14, 23.2], [2.69, 4.86, 23.1], [5.51, 6.42, 23.03], [5.48, 6.39, 24.56], [4.24, 5.61, 25.06], [1.16, 5.65, 25.08], [5.44, 7.81, 25.15], [2.68, 7.65, 26.01], [1.82, 0.89, 44.95], [1.43, 5.72, 44.95], [0.0, 3.29, 44.92], [3.26, 8.12, 44.91], [1.61, 2.61, 45.19], [1.65, 7.44, 45.19], [5.39, 5.01, 45.11], [3.44, 0.18, 45.11], [4.42, 0.78, 43.69], [4.41, 5.6, 43.69], [2.58, 3.2, 43.72], [0.68, 8.03, 43.71], [4.4, 2.62, 43.66], [4.43, 7.44, 43.66], [2.6, 5.04, 43.67], [0.66, 0.21, 43.67], [1.62, 0.78, 42.11], [1.63, 5.61, 42.11], [5.37, 3.21, 42.1], [3.46, 8.04, 42.1], [1.64, 2.63, 42.13], [1.62, 7.46, 42.13], [5.37, 5.06, 42.12], [3.46, 0.23, 42.12], [4.4, 0.78, 40.59], [4.43, 5.61, 40.59], [2.58, 3.2, 40.59], [0.68, 8.03, 40.59], [4.42, 2.63, 40.59], [4.42, 7.46, 40.59], [2.6, 5.05, 40.59], [0.66, 0.23, 40.59], [1.61, 0.78, 39.06], [1.65, 5.61, 39.06], [5.37, 3.2, 39.06], [3.46, 8.03, 39.06], [1.63, 2.63, 39.06], [1.63, 7.46, 39.06], [5.39, 5.06, 39.06], [3.45, 0.23, 39.06], [4.4, 0.78, 37.53], [4.43, 5.61, 37.53], [2.58, 3.2, 37.53], [0.68, 8.03, 37.53], [4.42, 2.63, 37.53], [4.41, 7.46, 37.53], [2.6, 5.06, 37.53], [0.66, 0.23, 37.53], [1.61, 0.78, 36.0], [1.65, 5.61, 36.0], [5.37, 3.2, 36.0], [3.46, 8.03, 36.0], [1.63, 2.63, 36.0], [1.63, 7.46, 36.0], [5.39, 5.06, 36.0], [3.45, 0.23, 36.0], [4.4, 0.78, 34.46], [4.43, 5.61, 34.46], [2.58, 3.2, 34.46], [0.68, 8.03, 34.46], [4.42, 2.63, 34.46], [4.41, 7.46, 34.46], [2.6, 5.06, 34.46], [0.66, 0.23, 34.46], [1.61, 0.79, 32.93], [1.65, 5.6, 32.93], [5.37, 3.2, 32.93], [3.46, 8.04, 32.94], [1.64, 2.64, 32.93], [1.63, 7.46, 32.94], [5.39, 5.05, 32.94], [3.45, 0.23, 32.93], [4.4, 0.79, 31.38], [4.43, 5.61, 31.44], [2.6, 3.2, 31.39], [0.67, 8.04, 31.44], [4.43, 2.63, 31.41], [4.4, 7.47, 31.41], [2.59, 5.05, 31.41], [0.66, 0.23, 31.41], [1.61, 0.79, 29.83], [1.64, 5.59, 29.84], [5.39, 3.18, 29.84], [3.43, 8.05, 29.85], [1.65, 2.63, 29.84], [1.62, 7.43, 29.88], [5.4, 5.03, 29.89], [3.43, 0.23, 29.83], [4.47, 0.88, 28.34], [4.2, 5.69, 28.66], [2.76, 3.23, 28.41], [0.41, 8.13, 28.67], [4.47, 2.66, 28.39], [4.39, 7.41, 28.37], [2.59, 5.02, 28.37], [0.58, 0.17, 28.43]], "relaxed_positions_A": [[2.79, 4.83, 6.65], [4.04, 2.33, 7.08], [1.53, 2.34, 7.08], [2.78, 0.16, 7.08], [2.79, 1.61, 7.62], [2.78, 1.6, 9.16], [0.0, 3.22, 9.12], [2.79, 4.83, 9.17], [2.79, 4.83, 10.71], [1.53, 4.1, 11.24], [4.05, 4.1, 11.24], [0.0, 1.45, 11.24], [2.79, 1.61, 11.78], [5.58, 3.22, 13.5], [1.26, 0.73, 14.04], [4.32, 0.73, 14.04], [2.79, 3.37, 14.04], [2.79, 4.83, 14.57], [0.0, 0.0, 16.11], [2.79, 1.61, 16.12], [5.58, 3.22, 16.14], [0.0, 3.22, 17.67], [4.32, 2.49, 18.2], [1.26, 2.49, 18.2], [0.0, 4.67, 18.2], [0.0, 0.0, 18.74], [2.79, 1.61, 20.47], [1.27, 3.92, 20.89], [4.33, 3.87, 21.16], [0.02, 1.71, 20.99], [0.08, 3.16, 21.54], [0.33, 3.09, 23.05], [5.54, 9.64, 23.35], [3.68, 1.92, 24.77], [2.79, 1.38, 25.89], [1.6, 0.65, 25.33], [3.64, 0.44, 26.82], [2.28, 2.58, 26.79], [5.57, 3.39, 25.87], [0.0, 9.65, 6.65], [1.26, 7.16, 7.08], [4.32, 7.17, 7.08], [5.57, 4.99, 7.08], [5.57, 6.44, 7.62], [5.57, 6.43, 9.16], [2.79, 8.05, 9.12], [0.0, 9.65, 9.17], [0.0, 0.0, 10.71], [4.32, 8.93, 11.24], [1.26, 8.93, 11.24], [2.79, 6.28, 11.24], [0.0, 6.44, 11.78], [2.79, 8.05, 13.5], [4.05, 5.56, 14.04], [1.53, 5.56, 14.04], [5.58, 8.2, 14.04], [0.0, 9.66, 14.57], [2.79, 4.83, 16.11], [5.58, 6.44, 16.12], [2.79, 8.05, 16.14], [2.79, 8.05, 17.67], [1.53, 7.32, 18.2], [4.05, 7.32, 18.2], [2.79, 9.5, 18.2], [2.79, 4.83, 18.74], [5.58, 6.44, 20.47], [4.03, 8.84, 21.07], [1.51, 8.84, 21.07], [2.77, 6.64, 21.04], [2.77, 8.09, 21.6], [2.76, 8.09, 23.13], [2.68, 4.9, 23.09], [5.5, 6.4, 22.98], [5.47, 6.38, 24.53], [4.24, 5.59, 25.02], [1.15, 5.65, 25.04], [5.41, 7.8, 25.1], [2.68, 7.61, 26.08], [1.82, 0.89, 44.94], [1.43, 5.71, 44.94], [0.0, 3.29, 44.9], [3.26, 8.12, 44.9], [1.6, 2.61, 45.18], [1.65, 7.43, 45.18], [5.39, 5.0, 45.1], [3.43, 0.18, 45.1], [4.42, 0.77, 43.67], [4.41, 5.6, 43.67], [2.58, 3.19, 43.7], [0.68, 8.03, 43.7], [4.4, 2.61, 43.65], [4.43, 7.44, 43.65], [2.6, 5.03, 43.66], [0.66, 0.21, 43.66], [1.62, 0.78, 42.1], [1.63, 5.61, 42.1], [5.37, 3.2, 42.09], [3.46, 8.03, 42.09], [1.63, 2.63, 42.12], [1.62, 7.46, 42.12], [5.37, 5.05, 42.1], [3.46, 0.23, 42.1], [4.4, 0.78, 40.58], [4.43, 5.61, 40.58], [2.58, 3.2, 40.58], [0.68, 8.03, 40.58], [4.41, 2.63, 40.57], [4.41, 7.45, 40.57], [2.6, 5.05, 40.58], [0.66, 0.22, 40.58], [1.61, 0.78, 39.05], [1.65, 5.61, 39.05], [5.37, 3.2, 39.05], [3.46, 8.03, 39.05], [1.63, 2.63, 39.05], [1.63, 7.46, 39.05], [5.38, 5.05, 39.05], [3.45, 0.22, 39.05], [4.4, 0.78, 37.52], [4.43, 5.61, 37.52], [2.58, 3.2, 37.51], [0.68, 8.03, 37.51], [4.42, 2.63, 37.51], [4.41, 7.46, 37.52], [2.6, 5.05, 37.51], [0.66, 0.22, 37.52], [1.61, 0.78, 35.98], [1.65, 5.61, 35.98], [5.37, 3.2, 35.98], [3.46, 8.03, 35.98], [1.63, 2.63, 35.98], [1.63, 7.46, 35.98], [5.38, 5.05, 35.98], [3.45, 0.22, 35.98], [4.4, 0.78, 34.45], [4.43, 5.61, 34.45], [2.58, 3.2, 34.45], [0.68, 8.03, 34.45], [4.42, 2.63, 34.45], [4.41, 7.46, 34.45], [2.6, 5.05, 34.45], [0.66, 0.22, 34.45], [1.61, 0.79, 32.91], [1.65, 5.6, 32.92], [5.37, 3.19, 32.92], [3.46, 8.03, 32.92], [1.64, 2.63, 32.91], [1.63, 7.45, 32.92], [5.38, 5.04, 32.92], [3.45, 0.22, 32.91], [4.4, 0.78, 31.37], [4.42, 5.61, 31.42], [2.59, 3.19, 31.37], [0.67, 8.04, 31.42], [4.44, 2.62, 31.39], [4.4, 7.46, 31.39], [2.58, 5.05, 31.38], [0.67, 0.23, 31.39], [1.62, 0.78, 29.81], [1.64, 5.58, 29.81], [5.39, 3.17, 29.83], [3.44, 8.04, 29.83], [1.65, 2.62, 29.81], [1.63, 7.42, 29.86], [5.4, 5.02, 29.87], [3.44, 0.22, 29.8], [4.48, 0.86, 28.33], [4.21, 5.67, 28.62], [2.76, 3.22, 28.39], [0.42, 8.12, 28.65], [4.47, 2.65, 28.37], [4.39, 7.39, 28.34], [2.58, 5.01, 28.32], [0.59, 0.16, 28.39]], "largest_force_eV_per_A": 0.047}, "notes_on_the_results": {"warnings": ["The joined cell has rearranged, moving an atom of O in Ba₃P₂O₈ by 1.9 Å, and another search could end elsewhere."]}, "run_times": ["structure search with the learned potential PET-MAD and D3 (174 atoms): 967 s on 16 vCPUs (Intel Xeon).", "r²SCAN+rVV10 potentials and edges of a bulk crystal in our DFT code, 2 runs (8 to 13 atoms): 5 to 9 s each on 16 vCPUs (AMD EPYC).", "HSE06 band edges of a bulk crystal in our DFT code, 2 runs (8 to 13 atoms): 6 to 21 s each on 16 vCPUs (AMD EPYC, Intel Xeon).", "r²SCAN+rVV10 relaxation of a slab in our DFT code (174 atoms): 1,324 s on 16 vCPUs (AMD EPYC).", "r²SCAN+rVV10 single point of a slab in our DFT code, 3 runs (78 to 174 atoms): 31 to 120 s each on 16 vCPUs (AMD EPYC, Intel Xeon).", "r²SCAN+rVV10 relaxation of a slab in our DFT code, 2 runs (78 to 96 atoms): 41 to 54 s each on 16 vCPUs (AMD EPYC)."]}